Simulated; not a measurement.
{"property": "nucleation of a metal on a surface: a small cluster, flat against heaped", "metal": "Mg", "atoms": 4, "substrate": "bare α-Al₂O₃(0001)", "series": ["Mg clusters on bare α-Al₂O₃(0001), by the number of atoms", "Clusters of 4 atoms on bare α-Al₂O₃(0001), by the metal", "Clusters of 4 Mg atoms, by the substrate"], "slab": "The slab was cut from the bulk crystal, with 4 Al–O₃–Al layers, of which the lowest is held. Its back is bare and relaxed. Its cell has 140 atoms.", "method": "Plane-wave PAW DFT, with a dipole correction, a 2×2 k-mesh and 0.03 eV of Gaussian smearing, from which the energies are extrapolated to none. r²SCAN+rVV10 (cutoff 570 eV) chose the structures. PBEsol (510 eV) and rev-vdW-DF2 (510 eV) relaxed those again wherever they give a value, with no wider search. All are on r²SCAN+rVV10's lattice. HSE06+D3(BJ) (510 eV) gives single points on r²SCAN+rVV10's structures. In the DFT code each final energy had a search for lower electronic states with collinear spins, which doesn't try every magnetic order. There is no spin–orbit, zero-point or thermal term, and no vibrations were calculated. The free atom is in each method's lowest state, which needn't be the real atom's.", "search": "The learned potentials PET-MAD-S v1.6.0 and PET-OMat-S v1.0.0 (with D3) and a third one relaxed 450 random, grown and altered starts, and any that split or came within 4.3 Å of its periodic image was dropped. r²SCAN+rVV10 at 450 eV on a 1×1 k-mesh shifted off Γ began to relax 22 of their low structures, and went on with 8, of which 2 had the full settings. A potential also chose some of the relaxations' steps, but every structure here ends on DFT's own forces (at most 0.06 eV/Å, or 0.08 in the other relaxed methods).", "definitions": "A cluster is heaped if an atom sits on top of others, or stands over 1.2 Å above one and clearly further from the slab, so an upright one counts. Any other is called flat, and can be tilted, puckered or even three-dimensional. Either may be a saddle. One under which a bond of the slab has parted counts apart, as reacted. Reactions, alloying and defects weren't searched for. But for their difference, the energies are of the lower of flat and heaped, and a positive binding is a gain.", "known_errors": "This method missed our own marks against measurements. In r²SCAN+rVV10, dimers' binding on metals had a median error of 47% (0.09 eV; always guessing the measured median gives 34%), too strong in 6 of 14, with the right sign in 10 of 11 changes over 0.1 eV. Lone atoms' binding, nearly all on metals, had a median error of 26% (0.53 eV; always guessing the measured median gives 15%), too strong in 21 of 26, with the right sign in 48 of 62 changes over 0.1 eV. Whether the flat cluster of six is the lower gave the observed wetting in 50 of 59 pairs, and wrongly said 'wets' in 9 and 'does not wet' in 0, while guessing that metals alone are wetted gets 50. No nitride, silica or passivated face was among these. A search of twice the effort from another seed, on 25 random pairs of this sort, ended over 0.1 eV lower for 8 of 129 structures and as much higher for 1 (by at most 1.2 eV, or 11% of that one's binding against free atoms). It found 6 forms that the first hadn't, and missed 3. With a denser mesh (and a metal one layer thicker) or a wider sheet, the binding per atom of 12 clusters of four against free atoms moved by at most 0.09 eV (2%). Heaped less flat moved by at most 0.11 eV (10% of its mean size), but for one case whose new search missed the lowest heap, by 2.0 eV.", "note": "Its flat form's atoms differ in height by 1.1 Å, so that form isn't a level layer.", "energies_eV": {"heaped less flat, for the whole cluster (positive if flat is lower)": {"r²SCAN+rVV10": -0.07, "PBEsol": 0.22, "rev-vdW-DF2": 0.09, "HSE06+D3(BJ)": 0.01}, "binding per atom, against lone adatoms": {"r²SCAN+rVV10": 0.11, "PBEsol": 0.33, "rev-vdW-DF2": 0.2, "HSE06+D3(BJ)": 0.26}, "binding of the last atom, against a lone adatom": {"r²SCAN+rVV10": -0.1, "PBEsol": 0.06, "rev-vdW-DF2": -0.08}, "energy per atom over the bulk metal": {"r²SCAN+rVV10": 0.01, "PBEsol": 0.09, "rev-vdW-DF2": -0.06}, "binding per atom, against free atoms": {"r²SCAN+rVV10": 1.81, "PBEsol": 1.62, "rev-vdW-DF2": 1.43, "HSE06+D3(BJ)": 1.74}, "binding against two clusters, of 2 and 2 atoms": {"r²SCAN+rVV10": 0.97, "PBEsol": 1.45, "rev-vdW-DF2": 1.08, "HSE06+D3(BJ)": 1.26}}, "agreement_on_the_sign": {"heaped less flat, for the whole cluster (positive if flat is lower)": "the methods disagree", "binding per atom, against lone adatoms": "all 4 methods agree"}, "structures_in_r²SCAN+rVV10": {"surface_cell_ang": [[12.58, 0.0], [-6.29, 10.89]], "flat": {"shape": "three-dimensional", "raised_atoms": 0, "distances_between_neighbours_ang": [2.99, 3.03, 3.06], "each_atom's_nearest_in_the_slab_ang": ["O 2.01, O 2.02, O 2.10", "O 2.94, O 3.07, O 3.12, Al 3.17, Al 3.21", "O 2.08, O 2.11", "O 2.01, O 2.02, O 2.10"], "heights_over_the_clean_slab's_highest_atom_but_H_ang": [1.25, 2.37, 1.47, 1.25], "largest_move_of_a_slab_atom_but_H_ang": 0.62, "atoms'_Hirshfeld_moments_muB": [0.1, 0.0, 0.1, 0.1], "moment_of_the_cell_muB": 0.0, "highest_filled_and_lowest_empty_level_on_the_mesh_from_the_vacuum_eV": [-3.54, -2.88], "binding_within_the_cluster_lifted_off_and_frozen_eV": 0.58, "binding_of_that_frozen_cluster_to_the_slab_eV": 6.58, "distance_to_its_periodic_image_ang": 7.9, "atoms_from_its_middle_ang": ["Mg -1.77 2.16 -0.34", "Mg -0.05 -0.02 0.78", "Mg -0.89 -2.79 -0.11", "Mg 2.71 0.66 -0.33"], "nearest_slab_atoms_ang": ["O 4.09 0.13 -1.70", "O -2.87 1.21 -1.73", "O -2.02 3.63 -1.70", "O 2.45 2.09 -1.74", "O -1.98 -3.46 -1.75", "O 1.57 -0.30 -1.81", "O -0.36 1.68 -1.82", "O 0.51 -2.96 -1.68", "O -1.10 -1.01 -1.78", "Al -1.78 -5.13 -1.04", "Al 2.68 0.62 -3.05", "Al -1.73 2.16 -3.05", "Al -2.60 -0.43 -1.06", "Al 0.93 2.71 -1.06", "Al 1.79 -1.91 -1.04", "Al -0.88 -2.48 -2.98", "O -0.27 -5.64 -1.77", "Al 5.47 1.11 -2.20", "Al -3.58 4.33 -2.18"]}, "heaped": {"shape": "three-dimensional", "raised_atoms": 1, "distances_between_neighbours_ang": [2.93, 3.0, 3.1], "each_atom's_nearest_in_the_slab_ang": ["O 2.05, O 2.07, O 2.14", "O 3.16, O 3.25, Al 3.29, Al 3.29, O 3.37", "O 1.98, O 2.08, O 2.17", "O 2.05, O 2.09, O 2.24"], "heights_over_the_clean_slab's_highest_atom_but_H_ang": [1.33, 2.62, 1.29, 1.36], "largest_move_of_a_slab_atom_but_H_ang": 0.75, "atoms'_Hirshfeld_moments_muB": [0.1, 0.0, 0.1, 0.1], "moment_of_the_cell_muB": 2.0, "highest_filled_and_lowest_empty_level_on_the_mesh_from_the_vacuum_eV": [-4.04, -2.84], "binding_within_the_cluster_lifted_off_and_frozen_eV": 0.64, "binding_of_that_frozen_cluster_to_the_slab_eV": 6.6, "distance_to_its_periodic_image_ang": 8.0, "atoms_from_its_middle_ang": ["Mg -1.09 -2.46 -0.32", "Mg 0.18 0.06 0.97", "Mg -1.86 1.81 -0.36", "Mg 2.78 0.59 -0.29"], "nearest_slab_atoms_ang": ["O -3.00 1.10 -1.82", "O -1.22 -1.11 -1.86", "O 4.05 0.03 -1.79", "O -2.09 -3.54 -1.78", "O -0.45 1.54 -1.86", "O 2.40 1.97 -1.81", "O 0.42 -3.05 -1.73", "O -2.09 3.47 -1.73", "O 1.52 -0.42 -1.84", "Al -1.82 2.08 -3.07", "Al -0.91 -2.61 -3.06", "Al 5.38 1.05 -1.15", "Al 2.66 0.53 -3.07", "Al 0.87 2.52 -1.09", "Al 1.73 -2.02 -1.06", "Al -1.85 -5.22 -1.14", "Al -2.81 -0.55 -2.39"]}}, "states_in_HSE06+D3(BJ)": {"flat": {"moment_of_the_cell_muB": 0.0, "highest_filled_and_lowest_empty_level_on_the_mesh_from_the_vacuum_eV": [-3.57, -2.72]}, "heaped": {"moment_of_the_cell_muB": 2.0, "highest_filled_and_lowest_empty_level_on_the_mesh_from_the_vacuum_eV": [-4.13, -2.71]}, "clean slab": {"band_edges_from_the_vacuum_on_a_3x3_mesh_through_Gamma_eV": [-7.36, -1.19]}, "D3's_part_of_heaped_less_flat_which_can_jump_with_coordination_eV": 0.03}, "lone_adatom": {"binding_against_the_free_atom_eV": {"r²SCAN+rVV10": 1.7, "PBEsol": 1.29, "rev-vdW-DF2": 1.24, "HSE06+D3(BJ)": 1.49}, "in_r²SCAN+rVV10": {"each_atom's_nearest_in_the_slab_ang": ["O 2.02, O 2.03, O 2.04"], "heights_over_the_clean_slab's_highest_atom_but_H_ang": [1.25], "largest_move_of_a_slab_atom_but_H_ang": 0.61, "bader_charge_e": 1.37, "atoms'_Hirshfeld_moments_muB": [0.0], "moment_of_the_cell_muB": 0.0, "highest_filled_and_lowest_empty_level_on_the_mesh_from_the_vacuum_eV": [-4.38, -2.58]}}, "free_atom's_unpaired_electrons": {"r²SCAN+rVV10": 0.0, "PBEsol": 0.0, "rev-vdW-DF2": 0.0, "HSE06+D3(BJ)": 0.0}, "bulk_metal_cohesive_energy_eV": {"r²SCAN+rVV10": 1.82, "PBEsol": 1.72, "rev-vdW-DF2": 1.37}, "clean_slab_in_r²SCAN+rVV10": {"band_edges_from_the_vacuum_on_a_3x3_mesh_through_Gamma_eV": [-6.64, -1.28]}, "other_runs": "Those of the lone adatom, the clean slab and the other references are in this pair's record of two atoms, and each smaller cluster's in its own.", "run_times": ["relaxations with a learned potential, and not DFT, 5 runs (144 atoms): 2 to 19 s each on one shared H100.", "search for a cluster's structures on the learned potential PET-MAD-S v1.6.0 (144 atoms): 1,159 s on 8 vCPUs (AMD EPYC).", "search for a cluster's structures on the learned potential PET-OMat-S v1.0.0 (144 atoms): 1,113 s on 8 vCPUs (AMD EPYC).", "r²SCAN+rVV10 points of a first look at a cluster, in the DFT code, 8 runs (144 atoms): 108 to 490 s each on 8 vCPUs (AMD EPYC, AMD EPYC 9755, Intel Xeon).", "r²SCAN+rVV10 points of a first look at a cluster (first steps chosen on PET-MAD-S v1.6.0, corrected to them), in the DFT code, 8 runs (144 atoms): 182 to 491 s each on 8 vCPUs (AMD EPYC, AMD EPYC 9755, Intel Xeon).", "r²SCAN+rVV10 points of a first look at a cluster (first steps chosen on PET-OMat-S v1.0.0, corrected to them), in the DFT code, 6 runs (144 atoms): 144 to 277 s each on 8 vCPUs (AMD EPYC, AMD EPYC 9755).", "r²SCAN+rVV10 points that relax a cluster, in the DFT code, 3 runs (144 atoms): 68 to 288 s each on 8 vCPUs (AMD EPYC 9755).", "r²SCAN+rVV10 points that relax a cluster (first steps chosen on PET-MAD-S v1.6.0, corrected to them), in the DFT code, 2 runs (144 atoms): 986 to 1,487 s each on 8 vCPUs (AMD EPYC 9755).", "r²SCAN+rVV10 points that relax a cluster (first steps chosen on PET-OMat-S v1.0.0, corrected to them), in the DFT code, 3 runs (144 atoms): 180 to 1,247 s each on 8 vCPUs (AMD EPYC 9755).", "r²SCAN+rVV10 points that relax a cluster, with the search for lower states, in the DFT code (144 atoms): 841 s on 16 vCPUs (AMD EPYC 9755).", "r²SCAN+rVV10 points that relax a cluster, with the search for lower states (first steps chosen on PET-OMat-S v1.0.0, corrected to them), in the DFT code (144 atoms): 1,109 s on 16 vCPUs (Intel Xeon 6975P-C).", "PBEsol points that relax a cluster, with the search for lower states, in the DFT code (144 atoms): 430 s on 16 vCPUs (Intel Xeon 6975P-C).", "rev-vdW-DF2 points that relax a cluster, with the search for lower states, in the DFT code (144 atoms): 603 s on 16 vCPUs (AMD EPYC 9755).", "HSE06+D3(BJ) single point of a cluster on its slab, with the search for lower states, in the DFT code, 2 runs (144 atoms): 2,311 to 3,388 s each on 32 vCPUs (AMD EPYC).", "r²SCAN+rVV10 single points of a cluster lifted off its slab, with the search for lower states, in the DFT code, 2 runs (4 atoms): 216 to 890 s each on 8 vCPUs (AMD EPYC, Intel Xeon).", "PBEsol points that relax a cluster, with the search for lower states (first steps chosen on PET-OMat-S v1.0.0, corrected to them), in the DFT code (144 atoms): 573 s on 16 vCPUs (AMD EPYC 9755).", "rev-vdW-DF2 points that relax a cluster, with the search for lower states (first steps chosen on PET-OMat-S v1.0.0, corrected to them), in the DFT code (144 atoms): 602 s on 16 vCPUs (AMD EPYC 9755)."]}